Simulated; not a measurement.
{"property": "how strain changes a point defect's energies", "host": "wurtzite BeO", "formula": "BeO", "defect": "F on a site of O paired with a vacancy of Be", "symbol": "F_O–v_Be", "method": "Plane-wave PAW DFT, in a supercell of 300 sites with one k-point at Γ, Gaussian smearing of 0.01 eV and no symmetry, at 0 K and without vibrations, dispersion or spin–orbit coupling. Each charge starts from its own lowest site, structure and spin, which a search of many sites, rebonded shapes and random moves had found in r²SCAN and HSE06, without strain and with an older build. HSE06 relaxed the atoms to 0.005 eV/Å without strain, and to 0.01 at each strain of the series. DD-r²SCAN, r²SCAN and HSEsol each moved the atoms again, without strain. Each method has its own lattice and elastic constants, and its cutoff's middle is 510 eV in HSE06, 570 eV in DD-r²SCAN, 570 eV in r²SCAN and 570 eV in HSEsol. DD-r²SCAN is a dielectric-dependent global hybrid on r²SCAN, whose 33.8% of exact exchange is the inverse of r²SCAN's optical permittivity. G₀W₀ gives only the slope of the host's gap, on r²SCAN's orbitals and lattice and among 6×6×4 k-points. Each relaxed cell was searched for lower electronic states, with an open shell's net spin held. A strained one starts from the unstrained structure and magnetic order, so another form may come lower under strain. Dipoles come from the stress less the perfect supercell's, averaged over the defect's own symmetry. Charged formation energies have Kumagai and Oba's correction, with r²SCAN's static permittivity and its slope in the strain. Their dipoles take the band edge's own slope, in place of the program's estimated offset.", "known_error": "Against measurements, and as a share of their mean size, HSE06 missed the volumes of 12 dopants in Si, Ge, GaAs and diamond by 20% on average, the pressure shifts of 16 levels in Si, Ge, GaAs and InP by 19%, and the traceless dipoles of 6 defects in Si and diamond by 26%, with every clear sign right. Most of those levels' shifts are largely the band's own. No other host was checked, and so no oxide or nitride.", "definitions": "Strain and stress are positive in tension. The conventional cell's a lies along x and its b in the plane of x and y, and tensors are listed as xx, yy, zz, yz, xz and xy. The elastic dipole is minus the formation energy's slope in the strain, with the atoms' chemical potentials fixed. The relaxation volume is that energy's slope in the pressure, where 1 Å³ is 6.24 meV/GPa. It's the crystal's change of volume at a fixed number of sites. An atom's listed neighbours are only its nearest, and may leave out bonds that are over about a tenth longer. So these volumes and the series leave out the new site that a vacancy's atom may take elsewhere, which its formation volume and enthalpy would include. A charged defect's values depend on where its electrons go, and have the Fermi level tied to the valence band's top unless they name the conduction band. Where a strain splits either edge, dipoles and slopes take its mean, while the series takes the highest valence state and the lowest conduction one. Under biaxial strain the crystal is a film on the named plane with a free face, and under uniaxial stress a bar along the named direction with free sides, both by linear elasticity. Slopes are for the printed orientation under each equivalent plane or direction. The series takes at each sign the one that lowers the energy most, as if the defect could turn. Each charge is oriented and turned by itself, so the difference of two charges' printed slopes needn't be a level's. The values hold only for the printed form and its copies under the host's symmetry. Any form on an unlike site or along an unlike bond (basal instead of along c, or the reverse) wasn't strained, though it can lie close in energy and have slopes of the other sign.", "notes": ["At the charge +1: Another spin lay close in the search, so the spin is uncertain.", "By the search it can also take the charge -3 and +2, at which it wasn't strained.", "r²SCAN has no value for the charge 0, since its spin was shared out differently."], "host_crystal": {"space_group": "P6_3mc", "a_b_c_Å": {"HSE06": [2.684, 2.684, 4.357], "DD-r²SCAN": [2.669, 2.669, 4.333], "r²SCAN": [2.691, 2.691, 4.371], "HSEsol": [2.672, 2.672, 4.336]}, "volume_per_atom_Å3": {"HSE06": 6.8, "DD-r²SCAN": 6.68, "r²SCAN": 6.85, "HSEsol": 6.7}, "bulk_modulus_GPa": {"HSE06": 228, "DD-r²SCAN": 240, "r²SCAN": 225, "HSEsol": 234}, "elastic_constants_in_HSE06_GPa": {"C11": 464, "C12": 128, "C13": 91, "C33": 503, "C44": 150, "C66": 168}, "band_gap_eV": {"HSE06": 9.65, "DD-r²SCAN": 12.01, "r²SCAN": 8.56, "HSEsol": 9.7}, "gap_under_pressure_meV_per_GPa": {"HSE06": 50.0, "DD-r²SCAN": 50.8, "r²SCAN": 49.3, "HSEsol": 49.5, "G₀W₀": 54.0}, "dipole_to_add_per_unit_charge_for_the_conduction_band_in_HSE06_eV": [12.8, 12.8, 8.6, 0.0, 0.0, 0.0]}, "states": [{"charge": 1, "net_spin_μB": 2, "structure_in_HSE06": {"point_group_within_0.04_Å": "m", "in_words": "One F has 3 Be at 1.70 to 1.71 Å, and lies 0.16 Å from a site of O, which in the perfect crystal has 4 neighbours at a mean 1.64 Å. A site of Be, which in the perfect crystal has 4 neighbours at a mean 1.64 Å, is empty, with 3 O at 1.73 to 1.80 Å and 1 F at 1.80 Å from its middle. The largest moments, in μB, are 0.66 on O, 0.66 on O and 0.33 on O.", "nearest_atoms_Å": ["F 0.00 0.85 -0.30", "Be 1.42 1.54 0.33", "Be -1.42 1.54 0.33", "Be 0.00 0.72 -2.00", "O 0.00 -0.88 2.02", "O -1.48 -1.72 -0.27", "O 1.48 -1.72 -0.27"]}, "Bader_charges_and_volumes_in_HSE06": "F -0.93 e and 11.5 Å³; the perfect host's Be +1.75 e and 1.4 Å³; the perfect host's O -1.75 e and 12.2 Å³", "elastic_dipole_eV": {"HSE06": [0.7, 3.9, 7.5, -1.3, 0.0, 0.0], "DD-r²SCAN": [1.8, 4.0, 9.9, -1.0, 0.0, 0.0], "r²SCAN": [-0.3, 3.7, 7.0, -0.8, 0.0, 0.0], "HSEsol": [-0.6, 3.8, 6.7, -1.3, 0.0, 0.0]}, "relaxation_volume_Å3": {"HSE06": 2.8, "DD-r²SCAN": 3.5, "r²SCAN": 2.5, "HSEsol": 2.3}, "relaxation_volume_with_the_Fermi_level_at_the_conduction_band_Å3": {"HSE06": 10.8, "DD-r²SCAN": 11.6, "r²SCAN": 10.4, "HSEsol": 10.2}, "slopes_of_the_formation_energy": {"meV_per_%_of_biaxial_strain": {"(0 0 1)": {"HSE06": -19, "DD-r²SCAN": -24, "r²SCAN": -10, "HSEsol": -8}}, "meV_per_%_of_strain_under_uniaxial_stress": {"[1 0 0]": {"HSE06": 13, "DD-r²SCAN": 5, "r²SCAN": 21, "HSEsol": 25}, "[1 1 0], [0 1 0]": {"HSE06": -17, "DD-r²SCAN": -16, "r²SCAN": -16, "HSEsol": -17}}}}, {"charge": 0, "net_spin_μB": 1, "structure_in_HSE06": {"point_group_within_0.04_Å": "1", "in_words": "One F has 3 Be at 1.68 to 1.70 Å, and lies 0.17 Å from a site of O, which in the perfect crystal has 4 neighbours at a mean 1.64 Å. A site of Be, which in the perfect crystal has 4 neighbours at a mean 1.64 Å, is empty, with 3 O at 1.77 to 1.83 Å and 1 F at 1.81 Å from its middle. The largest moments, in μB, are 0.73 on O.", "nearest_atoms_Å": ["F -0.74 -0.42 -0.30", "Be -2.03 0.46 0.34", "Be -0.59 -1.99 0.33", "Be -0.60 -0.36 -1.99", "O 0.73 0.45 2.07", "O 2.19 -0.40 -0.29", "O 0.75 2.16 -0.29"]}, "Bader_charges_and_volumes_in_HSE06": "F -0.93 e and 11.4 Å³", "elastic_dipole_eV": {"HSE06": [5.0, 2.3, 5.0, 0.9, -0.5, 0.7], "DD-r²SCAN": [5.1, 2.5, 5.3, 0.9, -0.5, 0.6], "HSEsol": [4.6, 1.8, 4.4, 1.1, -0.5, 0.9]}, "relaxation_volume_Å3": {"HSE06": 2.9, "DD-r²SCAN": 2.9, "HSEsol": 2.5}, "slopes_of_the_formation_energy": {"meV_per_%_of_biaxial_strain": {"(0 0 1)": {"HSE06": -56, "DD-r²SCAN": -58, "HSEsol": -48}}, "meV_per_%_of_strain_under_uniaxial_stress": {"[1 0 0]": {"HSE06": -38, "DD-r²SCAN": -38, "HSEsol": -35}, "[1 1 0]": {"HSE06": -20, "DD-r²SCAN": -19, "HSEsol": -19}, "[0 1 0]": {"HSE06": -5, "DD-r²SCAN": -7, "HSEsol": 1}}}}, {"charge": -1, "net_spin_μB": 0, "structure_in_HSE06": {"point_group_within_0.1_Å": "m", "in_words": "One F has 3 Be at 1.68 to 1.70 Å, and lies 0.17 Å from a site of O, which in the perfect crystal has 4 neighbours at a mean 1.64 Å. A site of Be, which in the perfect crystal has 4 neighbours at a mean 1.64 Å, is empty, with 3 O at 1.80 to 1.81 Å and 1 F at 1.81 Å from its middle.", "nearest_atoms_Å": ["F -0.74 -0.43 -0.29", "Be -0.59 -1.98 0.33", "Be -2.01 0.48 0.33", "Be -0.59 -0.34 -1.98", "O 0.73 2.13 -0.29", "O 2.21 -0.43 -0.29", "O 0.73 0.42 2.11"]}, "Bader_charges_and_volumes_in_HSE06": "F -0.93 e and 11.3 Å³", "elastic_dipole_eV": {"HSE06": [7.2, 7.5, 0.9, -0.2, -0.4, -0.3], "DD-r²SCAN": [7.0, 7.4, 0.6, -0.2, -0.4, -0.3], "r²SCAN": [6.7, 7.1, 0.2, -0.2, -0.4, -0.3], "HSEsol": [7.0, 7.3, 0.1, -0.2, -0.3, -0.3]}, "relaxation_volume_Å3": {"HSE06": 3.7, "DD-r²SCAN": 3.3, "r²SCAN": 3.3, "HSEsol": 3.3}, "relaxation_volume_with_the_Fermi_level_at_the_conduction_band_Å3": {"HSE06": -4.3, "DD-r²SCAN": -4.8, "r²SCAN": -4.6, "HSEsol": -4.6}, "slopes_of_the_formation_energy": {"meV_per_%_of_biaxial_strain": {"(0 0 1)": {"HSE06": -144, "DD-r²SCAN": -142, "r²SCAN": -137, "HSEsol": -143}}, "meV_per_%_of_strain_under_uniaxial_stress": {"[1 0 0], [1 1 0]": {"HSE06": -52, "DD-r²SCAN": -51, "r²SCAN": -49, "HSEsol": -51}, "[0 1 0]": {"HSE06": -59, "DD-r²SCAN": -58, "r²SCAN": -56, "HSEsol": -57}}}}], "levels": [{"transition": "(+1/0)", "above_the_valence_band_eV": {"HSE06": 1.16, "DD-r²SCAN": 2.32, "HSEsol": 1.14}, "growth_of_its_distance_from_the_valence_band_meV_per_GPa": {"HSE06": 0, "DD-r²SCAN": -4, "HSEsol": 1}, "growth_of_its_distance_from_the_conduction_band_meV_per_GPa": {"HSE06": 50, "DD-r²SCAN": 55, "HSEsol": 48}}, {"transition": "(0/-1)", "above_the_valence_band_eV": {"HSE06": 1.81, "DD-r²SCAN": 3.01, "HSEsol": 1.76}, "growth_of_its_distance_from_the_valence_band_meV_per_GPa": {"HSE06": 5, "DD-r²SCAN": 3, "HSEsol": 5}, "growth_of_its_distance_from_the_conduction_band_meV_per_GPa": {"HSE06": 45, "DD-r²SCAN": 48, "HSEsol": 44}}], "agreement_of_the_methods": "Each of the defect's volumes and slopes has 3 to 4 methods. Of the 17 that aren't close to zero, they agree on every sign, and their range is a median 10% of the largest size. They differ on the order of the charges' volumes.", "series_in_HSE06": {"hydrostatic_pressure": {"volume_change_%": [-1.5, 0.0, 1.5], "pressure_GPa": [3.52, 0.0, -3.31], "band_gap_eV": [9.822, 9.65, 9.482], "charge_+1": {"change_in_formation_energy_meV": [53, 0, -67], "the_same_at_the_conduction_band_meV": [225, 0, -235], "mean_distance_from_F_to_its_3_nearest_Be_Å": [1.691, 1.701, 1.711], "mean_distance_from_an_empty_site_of_Be_to_its_neighbours_Å": [1.757, 1.783, 1.809]}, "charge_0": {"change_in_formation_energy_meV": [57, 0, -66], "mean_distance_from_F_to_its_3_nearest_Be_Å": [1.682, 1.692, 1.702], "mean_distance_from_an_empty_site_of_Be_to_its_neighbours_Å": [1.775, 1.796, 1.817]}, "charge_-1": {"change_in_formation_energy_meV": [74, 0, -81], "mean_distance_from_F_to_its_3_nearest_Be_Å": [1.673, 1.684, 1.694], "mean_distance_from_an_empty_site_of_Be_to_its_neighbours_Å": [1.788, 1.808, 1.828]}, "(+1/0)_above_the_valence_band_eV": [1.168, 1.164, 1.165], "(0/-1)_above_the_valence_band_eV": [1.822, 1.806, 1.791]}, "biaxial_strain_on_(0 0 1)": {"strain_%": [-2.0, -1.0, 0.0, 1.0, 2.0], "stress_GPa": [-12.24, -5.85, 0.0, 5.35, 10.21], "volume_change_per_unit_strain": 1.64, "band_gap_eV": [9.956, 9.838, 9.65, 9.426, 9.205], "rise_of_the_valence_top_beyond_its_mean_slope_meV": [127, 33, 0, -5, -15], "charge_+1": {"change_in_formation_energy_meV": [124, 42, 0, -33, -88], "the_same_at_the_conduction_band_meV": [430, 230, 0, -257, -533], "mean_distance_from_F_to_its_3_nearest_Be_Å": [1.686, 1.693, 1.701, 1.709, 1.717], "mean_distance_from_an_empty_site_of_Be_to_its_neighbours_Å": [1.737, 1.76, 1.783, 1.806, 1.832]}, "charge_0": {"change_in_formation_energy_meV": [59, 43, 0, -67, -155], "mean_distance_from_F_to_its_3_nearest_Be_Å": [1.675, 1.684, 1.692, 1.701, 1.709], "mean_distance_from_an_empty_site_of_Be_to_its_neighbours_Å": [1.745, 1.771, 1.796, 1.821, 1.845]}, "charge_-1": {"change_in_formation_energy_meV": [121, 101, 0, -148, -308], "mean_distance_from_F_to_its_3_nearest_Be_Å": [1.666, 1.675, 1.684, 1.693, 1.702], "mean_distance_from_an_empty_site_of_Be_to_its_neighbours_Å": [1.762, 1.784, 1.808, 1.832, 1.856]}, "(+1/0)_above_the_valence_band_eV": [1.099, 1.165, 1.164, 1.13, 1.097], "(0/-1)_above_the_valence_band_eV": [1.868, 1.864, 1.806, 1.724, 1.652]}, "uniaxial_stress_along_[1 0 0]_unless_another_is_named": {"strain_%": [-1.0, 0.0, 1.0], "stress_GPa": [-4.33, 0.0, 4.08], "volume_change_per_unit_strain": 0.62, "band_gap_eV": [9.714, 9.65, 9.565], "rise_of_the_valence_top_beyond_its_mean_slope_meV": [18, 0, -1], "charge_+1": {"direction": ["[1 0 0]", null, "[1 1 0]"], "change_in_formation_energy_meV": [-5, 0, -22], "the_same_at_the_conduction_band_meV": [59, 0, -107], "mean_distance_from_F_to_its_3_nearest_Be_Å": [1.695, 1.701, 1.702], "mean_distance_from_an_empty_site_of_Be_to_its_neighbours_Å": [1.768, 1.783, 1.791]}, "charge_0": {"direction": ["[0 1 0]", null, "[1 0 0]"], "change_in_formation_energy_meV": [-3, 0, -41], "mean_distance_from_F_to_its_3_nearest_Be_Å": [1.686, 1.692, 1.694], "mean_distance_from_an_empty_site_of_Be_to_its_neighbours_Å": [1.786, 1.796, 1.804]}, "charge_-1": {"direction": ["[1 0 0]", null, "[0 1 0]"], "change_in_formation_energy_meV": [30, 0, -61], "mean_distance_from_F_to_its_3_nearest_Be_Å": [1.682, 1.684, 1.69], "mean_distance_from_an_empty_site_of_Be_to_its_neighbours_Å": [1.799, 1.808, 1.816]}, "(+1/0)_above_the_valence_band_eV": [1.167, 1.164, 1.146], "(0/-1)_above_the_valence_band_eV": [1.838, 1.806, 1.785]}}, "run_times": ["HSE06 relaxation and search for lower states of the perfect supercell, in the DFT code (300 atoms): 28 s on one H200.", "HSE06 relaxation and search for lower states, in the DFT code, 3 runs (299 atoms): 27 to 37 s each on one H100.", "HSE06 relaxations and searches for lower states under strain of the perfect supercell, in the DFT code, 5 runs (300 atoms): 34 to 61 s each on one H200.", "HSE06 relaxations and searches for lower states under strain, in the DFT code, 3 runs (299 atoms): 138 to 182 s each on one H100.", "DD-r²SCAN relaxation and search for lower states of the perfect supercell, in the DFT code (300 atoms): 45 s on one H200.", "DD-r²SCAN relaxation and search for lower states, in the DFT code, 3 runs (299 atoms): 34 to 51 s each on one H100.", "r²SCAN relaxation and search for lower states of the perfect supercell, in the DFT code (300 atoms): 181 s on 8 vCPUs (AMD EPYC).", "r²SCAN relaxation and search for lower states, in the DFT code, 3 runs (299 atoms): 110 to 685 s each on 8 vCPUs (AMD EPYC 9755).", "HSEsol relaxation and search for lower states of the perfect supercell, in the DFT code (300 atoms): 61 s on one H200.", "HSEsol relaxation and search for lower states, in the DFT code, 3 runs (299 atoms): 36 to 58 s each on one H100."]}